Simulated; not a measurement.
{"formula": "Tl3SeAt", "space_group": "R-3m", "property": "electric field gradients and quadrupole couplings", "method": {"name": "r²SCAN+rVV10", "program": "dft", "known_error": "In our tests on 74 crystals, 83 quadrupole couplings of various elements lay typically 10% from the measured ones, and within 25% four times in five, though small ones can be far off."}, "notes": ["The gradients are for atoms at rest. Vzz is the tensor's principal value of largest size.", "Spin–orbit coupling is left out, which can move the gradients at and beside Tl and At. In our tests it moved some heavy elements' by next to nothing, and Bi's in Bi₂Se₃ by over half.", "We haven't compared a gradient at Tl and At with measurement, so the known error doesn't cover it.", "The remaining notes are on the crystal's structure and ground state.", "Nearly all the compounds of At from which the hull is built are copies of like elements' compounds, so a missing competing phase is likelier than usual.", "Spin–orbit coupling, left out unless a result names it, is strong in At. In our r²SCAN tests it raised four astatides' formation energies by 0.2 eV per At atom, lowered KAtF₄'s by as much, and narrowed the astatides' gaps by up to 0.9 eV.", "Without spin–orbit coupling, a narrow gap in r²SCAN+rVV10 of a compound of Sb, Te, Hg or Tl can be too wide as well as too narrow.", "With spin–orbit coupling a gap in r²SCAN+rVV10 is usually too narrow, so it needn't be nearer the real one than the gap without."], "caution": "Some of these results are doubtful; see the notes after them.", "values": {"sites": {"Tl": {"Vzz_1e21_V_per_m2": -22.5, "asymmetry": 0.9}, "Se": {"Vzz_1e21_V_per_m2": 5.66, "asymmetry": 0.0}, "At": {"Vzz_1e21_V_per_m2": -29.7, "asymmetry": 0.0, "Vzz_axis": "along c"}}}, "structure": {"cell": {"a": 7.464, "c": 22.118}, "sites": [["Tl", "18h", 0.1597, 0.8403, 0.4283], ["Se", "6c", 0, 0, 0.323], ["At", "6c", 0, 0, 0.0991]], "relaxed_in": "r²SCAN+rVV10", "starting_structure": "a guess, made by putting other elements into another crystal's structure, with its cell estimated from like compounds, by learned potentials and a fit to DFT's volumes"}, "ground_state": {"method": "r²SCAN+rVV10", "program": "dft", "energy_above_hull_meV_per_atom": 37, "magnetic_order": "none"}, "notes_on_the_results": {"notes": ["By Löwdin's projections, At's p orbital along the axis of Vzz holds 1.79 electrons, and the two across it 1.67 each on average. These counts move charge from anions to cations, so they compare only between sites with like neighbours, and to about 0.03 electron. In our tests an imbalance of under 0.2 electron followed the gradient poorly.", "Where the asymmetry is near 1, Vzz's sign and axis say little.", "The remaining notes are on the crystal's structure and ground state.", "The crystal's relaxation began in space group R-3 with 10 atoms in the primitive cell, and ended within 0.03 Å of the higher symmetry of space group R-3m."]}, "run_times": {"this_property": ["r²SCAN+rVV10 single point with electric field gradients (10 atoms, 100 k-points): 43 s on 4 vCPUs (Intel Xeon).", "r²SCAN+rVV10 single point (10 atoms, 100 k-points): 76 s on 4 vCPUs (Intel Xeon).", "Together these used 7.9 vCPU-minutes."]}}